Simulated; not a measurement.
{"series": "added HX (5.3 per nm², or 7/3 for each (1×1) cell of the unreconstructed face), on bare monoclinic ZrO₂(-111)", "what_changes": "the halogen X", "about": "These values are gathered from the members' own records, and the series may have further members that aren't given here. A pair of members is compared in the methods that have both. The methods disagree on it if two put it in opposite orders, each by more than any stated margin, and it's otherwise too close to tell if one is within that margin. Signs are counted likewise. A percentage is null where the mean size is within the margin. Agreement between methods doesn't show that they're right.", "quantities": [{"quantity": "the mean energy of HX(g) → HX(surface, split or whole), in eV", "methods_and_checks": ["r²SCAN+rVV10, on the lowest structures that a search on learned potentials and DFT's relaxations found. A mean or a change counts from the starting surface. RPBE, rev-vdW-DF2 and HSE06 are single points on the r²SCAN+rVV10 structures and lattice, and of those only rev-vdW-DF2 has dispersion. The cell keeps the untreated lattice, so a modified layer can be strained. Energies have no zero-point, thermal or spin–orbit terms, and none is a barrier. These values haven't been checked against measurements."], "members": [{"member": "F", "note": "Back bonds broken in the cell: 6. Added atoms that lie beneath a neighbour, other than H on N, O or a halogen: 0. Still whole: 0 of the 7 HF. New bonds among the surface's own atoms: 3 Zr–O. Formed, and still on the surface: 3 H₂O (3 bonded to an atom of the surface).", "r²SCAN+rVV10": -1.91, "RPBE": -1.26, "rev-vdW-DF2": -1.7, "HSE06": -1.64}, {"member": "Cl", "note": "Back bonds broken in the cell: 6. Added atoms that lie beneath a neighbour, other than H on N, O or a halogen: 0. Still whole: 0 of the 7 HCl. New bonds among the surface's own atoms: 3 Zr–O. Formed, and still on the surface: 3 H₂O (3 bonded to an atom of the surface).", "r²SCAN+rVV10": -1.72, "RPBE": -0.88, "rev-vdW-DF2": -1.5, "HSE06": -1.4}, {"member": "Br", "note": "Back bonds broken in the cell: 4. Added atoms that lie beneath a neighbour, other than H on N, O or a halogen: 0. Still whole: 0 of the 7 HBr. New bonds among the surface's own atoms: 2 Zr–O. Formed, and still on the surface: 2 H₂O (2 bonded to an atom of the surface).", "r²SCAN+rVV10": -1.75, "RPBE": -0.83, "rev-vdW-DF2": -1.51, "HSE06": -1.41}], "agreement": {"margin": 0.03, "all methods": {"on_each_member's_sign": {"agree": 3, "disagree": 0}, "on_each_pair's_order": {"agree": 2, "disagree": 0, "too_close_to_tell": 1}}, "RPBE against r²SCAN+rVV10": {"on_each_member's_sign": {"agree": 3, "disagree": 0}, "on_each_pair's_order": {"agree": 2, "disagree": 0, "too_close_to_tell": 1}, "mean_difference": 0.803, "mean_absolute_difference_as_percent_of_the_mean_size": 44.8, "mean_absolute_difference_in_changes_between_members_as_percent_of_their_mean_size": 142.1}, "rev-vdW-DF2 against r²SCAN+rVV10": {"on_each_member's_sign": {"agree": 3, "disagree": 0}, "on_each_pair's_order": {"agree": 2, "disagree": 0, "too_close_to_tell": 1}, "mean_difference": 0.223, "mean_absolute_difference_as_percent_of_the_mean_size": 12.5, "mean_absolute_difference_in_changes_between_members_as_percent_of_their_mean_size": 15.8}, "HSE06 against r²SCAN+rVV10": {"on_each_member's_sign": {"agree": 3, "disagree": 0}, "on_each_pair's_order": {"agree": 2, "disagree": 0, "too_close_to_tell": 1}, "mean_difference": 0.31, "mean_absolute_difference_as_percent_of_the_mean_size": 17.3, "mean_absolute_difference_in_changes_between_members_as_percent_of_their_mean_size": 36.8}}}, {"quantity": "the rise of the vacuum level over the slab's inside, in eV", "methods_and_checks": ["r²SCAN+rVV10, on the lowest structures that a search on learned potentials and DFT's relaxations found. A mean or a change counts from the starting surface. RPBE, rev-vdW-DF2 and HSE06 are single points on the r²SCAN+rVV10 structures and lattice, and of those only rev-vdW-DF2 has dispersion. The cell keeps the untreated lattice, so a modified layer can be strained. Energies have no zero-point, thermal or spin–orbit terms, and none is a barrier. These values haven't been checked against measurements. A rebuilt layer's shift of levels depends on the structure that its search ended in, which all the methods share. In 76 such layers a second search moved it by a mean 22% (0.24 eV) in r²SCAN+rVV10, and by up to 2 eV, with a change of sign. It moved 78 plain overlayers' shifts by a mean 4%, and seven of those by 0.05 to 0.5 eV."], "members": [{"member": "F", "r²SCAN+rVV10": 0.2, "RPBE": 0.23, "rev-vdW-DF2": 0.16, "HSE06": 0.26}, {"member": "Cl", "r²SCAN+rVV10": 0.99, "RPBE": 1.02, "rev-vdW-DF2": 0.89, "HSE06": 1.02}, {"member": "Br", "r²SCAN+rVV10": 1.24, "RPBE": 1.23, "rev-vdW-DF2": 1.08, "HSE06": 1.26}], "agreement": {"margin": 0.03, "all methods": {"on_each_member's_sign": {"agree": 3, "disagree": 0}, "on_each_pair's_order": {"agree": 3, "disagree": 0}}, "RPBE against r²SCAN+rVV10": {"on_each_member's_sign": {"agree": 3, "disagree": 0}, "on_each_pair's_order": {"agree": 3, "disagree": 0}, "mean_difference": 0.0167, "mean_absolute_difference_as_percent_of_the_mean_size": 2.9, "mean_absolute_difference_in_changes_between_members_as_percent_of_their_mean_size": 3.8}, "rev-vdW-DF2 against r²SCAN+rVV10": {"on_each_member's_sign": {"agree": 3, "disagree": 0}, "on_each_pair's_order": {"agree": 3, "disagree": 0}, "mean_difference": -0.1, "mean_absolute_difference_as_percent_of_the_mean_size": 12.3, "mean_absolute_difference_in_changes_between_members_as_percent_of_their_mean_size": 11.5}, "HSE06 against r²SCAN+rVV10": {"on_each_member's_sign": {"agree": 3, "disagree": 0}, "on_each_pair's_order": {"agree": 3, "disagree": 0}, "mean_difference": 0.0367, "mean_absolute_difference_as_percent_of_the_mean_size": 4.5, "mean_absolute_difference_in_changes_between_members_as_percent_of_their_mean_size": 3.8}}}, {"quantity": "the energy to take off ZrX₄(g), in eV", "methods_and_checks": ["r²SCAN+rVV10. Each value is one local removal from the lowest structure that a search found, with ligands from within 5 Å. What stays behind was only relaxed, so a value is an upper bound, and can jump by several eV between members with the atom that was within reach and how well its hole heals. All the methods share those structures, so their agreement doesn't make such a jump a trend in etching. None has been checked against a measurement. RPBE, rev-vdW-DF2 and HSE06 are single points on the r²SCAN+rVV10 structures and lattice, and of those only rev-vdW-DF2 has dispersion. The cell keeps the untreated lattice, so a modified layer can be strained. Energies have no zero-point, thermal or spin–orbit terms, and none is a barrier."], "members": [{"member": "F", "note": "Bonds cut: 5 Zr–O and 4 Zr–F. It had 1 of its 4 ligands, and took 3 from other atoms. With the rest in its lowest known form it would be 6.88 eV in r²SCAN+rVV10.", "r²SCAN+rVV10": 6.99, "RPBE": 3.66, "rev-vdW-DF2": 6.07, "HSE06": 5.71}, {"member": "Cl", "note": "Bonds cut: 7 Zr–O and 6 Zr–Cl. It had none of its 4 ligands, and took 4 from other atoms. With the rest in its lowest known form it would be 6.36 eV in r²SCAN+rVV10.", "r²SCAN+rVV10": 6.68, "RPBE": 2.89, "rev-vdW-DF2": 5.9, "HSE06": 5.21}, {"member": "Br", "note": "Bonds cut: 5 Zr–O and 4 Zr–Br. It had 1 of its 4 ligands, and took 3 from other atoms.", "r²SCAN+rVV10": 6.29, "RPBE": 2.13, "rev-vdW-DF2": 5.46, "HSE06": 4.53}], "agreement": {"margin": 0.03, "all methods": {"on_each_member's_sign": {"agree": 3, "disagree": 0}, "on_each_pair's_order": {"agree": 3, "disagree": 0}}, "RPBE against r²SCAN+rVV10": {"on_each_member's_sign": {"agree": 3, "disagree": 0}, "on_each_pair's_order": {"agree": 3, "disagree": 0}, "mean_difference": -3.76, "mean_absolute_difference_as_percent_of_the_mean_size": 56.5, "mean_absolute_difference_in_changes_between_members_as_percent_of_their_mean_size": 118.6}, "rev-vdW-DF2 against r²SCAN+rVV10": {"on_each_member's_sign": {"agree": 3, "disagree": 0}, "on_each_pair's_order": {"agree": 3, "disagree": 0}, "mean_difference": -0.843, "mean_absolute_difference_as_percent_of_the_mean_size": 12.7, "mean_absolute_difference_in_changes_between_members_as_percent_of_their_mean_size": 20.0}, "HSE06 against r²SCAN+rVV10": {"on_each_member's_sign": {"agree": 3, "disagree": 0}, "on_each_pair's_order": {"agree": 3, "disagree": 0}, "mean_difference": -1.5, "mean_absolute_difference_as_percent_of_the_mean_size": 22.6, "mean_absolute_difference_in_changes_between_members_as_percent_of_their_mean_size": 68.6}}}, {"quantity": "the energy to take off H₂O(g), in eV", "methods_and_checks": ["r²SCAN+rVV10. Each value is one local removal from the lowest structure that a search found, with ligands from within 5 Å. What stays behind was only relaxed, so a value is an upper bound, and can jump by several eV between members with the atom that was within reach and how well its hole heals. All the methods share those structures, so their agreement doesn't make such a jump a trend in etching. None has been checked against a measurement. RPBE, rev-vdW-DF2 and HSE06 are single points on the r²SCAN+rVV10 structures and lattice, and of those only rev-vdW-DF2 has dispersion. The cell keeps the untreated lattice, so a modified layer can be strained. Energies have no zero-point, thermal or spin–orbit terms, and none is a barrier."], "members": [{"member": "F", "note": "Bonds cut: 1 Zr–O. It had 2 of its 2 ligands already.", "r²SCAN+rVV10": 1.36, "RPBE": 0.74, "rev-vdW-DF2": 1.22, "HSE06": 1.1}, {"member": "Cl", "note": "Bonds cut: 1 Zr–O. It had 2 of its 2 ligands already.", "r²SCAN+rVV10": 1.41, "RPBE": 0.82, "rev-vdW-DF2": 1.29, "HSE06": 1.19}, {"member": "Br", "note": "Bonds cut: 2 Zr–O and 1 O–H. It had 1 of its 2 ligands, and took 1 from other atoms.", "r²SCAN+rVV10": 1.41, "RPBE": 0.6, "rev-vdW-DF2": 1.19, "HSE06": 1.16}], "agreement": {"margin": 0.03, "all methods": {"on_each_member's_sign": {"agree": 3, "disagree": 0}, "on_each_pair's_order": {"agree": 1, "disagree": 1, "too_close_to_tell": 1}}, "RPBE against r²SCAN+rVV10": {"on_each_member's_sign": {"agree": 3, "disagree": 0}, "on_each_pair's_order": {"agree": 1, "disagree": 1, "too_close_to_tell": 1}, "mean_difference": -0.673, "mean_absolute_difference_as_percent_of_the_mean_size": 48.3, "mean_absolute_difference_in_changes_between_members_as_percent_of_their_mean_size": 440.0}, "rev-vdW-DF2 against r²SCAN+rVV10": {"on_each_member's_sign": {"agree": 3, "disagree": 0}, "on_each_pair's_order": {"agree": 1, "disagree": 0, "too_close_to_tell": 2}, "mean_difference": -0.16, "mean_absolute_difference_as_percent_of_the_mean_size": 11.5, "mean_absolute_difference_in_changes_between_members_as_percent_of_their_mean_size": 200.0}, "HSE06 against r²SCAN+rVV10": {"on_each_member's_sign": {"agree": 3, "disagree": 0}, "on_each_pair's_order": {"agree": 2, "disagree": 0, "too_close_to_tell": 1}, "mean_difference": -0.243, "mean_absolute_difference_as_percent_of_the_mean_size": 17.5, "mean_absolute_difference_in_changes_between_members_as_percent_of_their_mean_size": 80.0}}}]}